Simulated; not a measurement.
{"formula": "Hf13S24", "space_group": "P-1", "property": "Bader charges", "method": {"name": "r²SCAN, with Bader's analysis of the density", "program": "our DFT code", "known_error": "In our tests on over 100 crystals, our DFT code's and VASP's mean charges of an element differed by 0.01 e in the median, and by about 0.3 e at most, in perchlorates, where our DFT code's match a calculation with all the electrons."}, "notes": ["Sites are numbered by element in the order of the structure's list, and are given only where an element's atoms differ by 0.05 e or more.", "A Bader charge is not an oxidation state: in a salt it's usually smaller, and in an alloy it also counts how the atoms share the space.", "Our own script averages the atoms' charges, and gives any maximum of the density on a bond between two like atoms of a non-metal or metalloid to those atoms.", "Electrons between the atoms, as in an electride, count as an atom's unless the density has a maximum there.", "The values leave out spin–orbit coupling."], "values": {"mean_charges_e": {"Hf": 2.15, "S": -1.17}, "charges_of_unlike_sites_e": {"Hf1": 1.94, "Hf2": 2.17, "Hf3": 2.18, "Hf4": 2.18, "Hf5": 2.19, "Hf6": 2.2, "Hf7": 2.07, "Hf8": 2.21, "S1": -1.14, "S2": -1.25, "S3": -1.15, "S4": -1.25, "S5": -1.25, "S6": -1.13, "S7": -1.13, "S8": -1.15, "S9": -1.14, "S10": -1.14, "S11": -1.14, "S12": -1.14}, "mean_basin_volumes_Å3": {"Hf": 12.4, "S": 27.6}}, "structure": {"cell": {"a": 9.435, "b": 9.437, "c": 10.882, "alpha": 67.35, "beta": 67.32, "gamma": 83.54}, "sites": [["Hf", "1a", 0, 0, 0], ["Hf", "1c", 0, 0.5, 0], ["Hf", "1d", 0.5, 0, 0], ["Hf", "2i", 0.0046, 0.5028, 0.6609], ["Hf", "2i", 0.248, 0.2572, 0.1674], ["Hf", "2i", 0.2491, 0.2549, 0.4966], ["Hf", "2i", 0.2582, 0.2581, 0.8282], ["Hf", "2i", 0.4919, 0.0015, 0.3343], ["S", "2i", 0.038, 0.7046, 0.4177], ["S", "2i", 0.0402, 0.708, 0.0842], ["S", "2i", 0.0373, 0.7016, 0.7541], ["S", "2i", 0.2084, 0.043, 0.0826], ["S", "2i", 0.2102, 0.0428, 0.7503], ["S", "2i", 0.2102, 0.0488, 0.4133], ["S", "2i", 0.2859, 0.4567, 0.2529], ["S", "2i", 0.2877, 0.4568, 0.9196], ["S", "2i", 0.2896, 0.4566, 0.5833], ["S", "2i", 0.4599, 0.7966, 0.2477], ["S", "2i", 0.4672, 0.7985, 0.5772], ["S", "2i", 0.4663, 0.7978, 0.9133]], "relaxed_in": "r²SCAN", "starting_structure": "a guess, made by putting other elements into another crystal's structure, and relaxing or resizing it with learned potentials"}, "ground_state": {"method": "r²SCAN", "program": "our DFT code", "energy_above_hull_meV_per_atom": 13, "magnetic_order": "none"}, "notes_on_the_results": {"notes": ["The remaining notes are on the crystal's structure and ground state.", "The ground state's Fermi level lies about 0.6 eV above a gap of about 1.2 eV, with 4 electrons between them for every 37 atoms."]}, "run_times": {"this_property": ["Our DFT code, r²SCAN single point with Bader charges (37 atoms, 245 k-points): 5.3 min on 16 vCPUs (AMD EPYC)."]}}